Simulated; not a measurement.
{"title": "Si dissolved in TaB₂", "series": ["Guests in TaB₂, between the sites", "Guests in TaB₂, on the B site", "Guests in TaB₂, on the Ta site", "Si in conducting borides, oxides and phosphides, between the sites", "Si in conducting borides, oxides and phosphides, on a metal's site", "Si in conducting borides, oxides and phosphides, on a non-metal's site"], "method": "Plane-wave PAW DFT in our DFT code, in a neutral periodic cell of the ideal crystal, of fixed size, at 0 K, with no zero-point energy or spin–orbit coupling. The learned potential PET-OMat-S 1.0 proposed starting structures, and gives none of the values. r²SCAN relaxed them with quicker settings: a 2×2×2 k-mesh, a smearing of 0.2 eV, coarser grids, larger cores for a host's late metals, and plane waves that fade out around 390 eV. r²SCAN's energies are single points at those structures, on a 6×6×5 mesh (interpolated from a coarser one) with that cutoff at 390 eV and a search for lower electronic and magnetic states, and are extrapolated from a smearing of 0.1 eV to none. PBEsol, RPBE and optB86b-vdW gave single points on the coarse mesh, with spin only where r²SCAN has moments and with those structures stretched to each one's own lattice, and take r²SCAN's correction for the mesh. Tantalum has 13 valence electrons.", "definitions": "A solution energy is that of putting one guest atom in the crystal, and is positive where that costs energy. The guest comes from diamond-cubic Si. A removed host atom joins its own pure element (body-centred cubic Ta; α-rhombohedral B), so energies for different sites aren't for one equilibrium. A relaxation volume is by how much the defect would swell the crystal at a fixed shape (which the bulk modulus also assumes), from the cell's pressure. The strain energy is roughly what that swelling would take off the solution energy, and hasn't been taken off.", "known_errors": "These solution energies haven't been checked against measurements. In tests, a final mesh 1.6 times as dense moved 9 solution energies by 0.03 eV on average (0.9% of their size, and 0.06 eV at most). Cells of twice the size moved 15 solution energies by 0.05 eV on average (1.4% of their size, and 0.19 eV at most). VASP in our DFT code's place moved 9 solution energies by 0.01 eV on average (0.3% of their size, and 0.03 eV at most).", "host": {"name": "TaB₂", "structure": "AlB₂ type", "space_group": "P6/mmm (191)", "r²SCAN lattice constants, Å": [3.09, 3.09, 3.304], "r²SCAN bulk modulus, GPa": 315, "supercell": "192 sites, at least 12.36 Å from their images", "formation energy, eV per atom": {"r²SCAN": -0.68, "PBEsol": -0.71, "RPBE": -0.63, "optB86b-vdW": -0.66}, "r²SCAN mean Bader charges, e": {"Ta": 1.53, "B": -0.76}}, "sites": {"on the Ta site": {"solution energy, eV": {"against pure Ta": {"r²SCAN": 4.63, "PBEsol": 4.2, "RPBE": 4.04, "optB86b-vdW": 4.22}}, "agreement": "r²SCAN, PBEsol, RPBE and optB86b-vdW put it from 4.04 to 4.63 eV, a spread of 13% of r²SCAN's value.", "in r²SCAN": {"guest's nearest atoms' distances, Å": {"B": [2.22, 2.22, 2.22, 2.22, 2.41, 2.41, 2.42, 2.43, 2.62, 2.62, 2.63, 2.63], "Ta": [2.8]}, "guest's Bader charge, e": 0.98, "guest's Bader volume, Å³": 9.8, "guest's moment, μB": 0.0, "relaxation volume, Å³": 1.1, "those distances in the perfect crystal, Å": {"B": [2.43, 2.43, 2.43, 2.43, 2.43, 2.43, 2.43, 2.43, 2.43, 2.43, 2.43, 2.43], "Ta": [3.09, 3.09, 3.09, 3.09, 3.09, 3.09]}, "guest's distance from the site, Å": 0.34, "largest move of a host atom, Å": 0.05, "strain energy of the fixed cell, eV": 0.0, "atoms around the guest (x y z from it, Å)": "B -1.20 -0.88 1.64; B -1.20 -0.88 -1.64; B -1.20 0.90 1.64; B -1.20 0.90 -1.64; B 0.34 -1.75 1.62; B 0.34 -1.75 -1.62; B 0.34 1.77 1.62; B 0.34 1.77 -1.62; B 1.87 -0.87 1.62; B 1.87 -0.87 -1.62; B 1.87 0.89 1.62; B 1.87 0.89 -1.62; Ta -2.80 0.01 0.00; Ta -1.23 -2.69 0.00; Ta -1.22 2.71 0.00; Ta 1.90 -2.68 0.00; Ta 1.90 2.70 0.00; Ta 0.35 0.01 3.35; Ta 0.35 0.01 -3.35; Ta 3.44 0.01 0.00"}}, "on the B site": {"solution energy, eV": {"against pure B": {"r²SCAN": 3.7, "PBEsol": 3.59, "RPBE": 3.56, "optB86b-vdW": 3.61}}, "agreement": "r²SCAN, PBEsol, RPBE and optB86b-vdW put it from 3.56 to 3.70 eV, a spread of 4% of r²SCAN's value.", "in r²SCAN": {"guest's nearest atoms' distances, Å": {"B": [1.93, 1.93, 1.93]}, "guest's Bader charge, e": 0.99, "guest's Bader volume, Å³": 8.0, "guest's moment, μB": 0.0, "relaxation volume, Å³": 9.0, "those distances in the perfect crystal, Å": {"B": [1.78, 1.78, 1.78]}, "guest's distance from the site, Å": 0.0, "largest move of a host atom, Å": 0.15, "strain energy of the fixed cell, eV": 0.05, "atoms around the guest (x y z from it, Å)": "B 1.67 0.96 0.00; B -1.67 0.96 0.00; B 0.00 -1.93 0.00; Ta -1.59 -0.92 -1.72; Ta -1.59 -0.92 1.72; Ta 1.59 -0.92 -1.72; Ta 0.00 1.84 1.72; Ta 1.59 -0.92 1.72; Ta 0.00 1.84 -1.72; B 1.56 2.70 0.00; B 1.56 -2.71 0.00; B -1.56 2.70 0.00; B 3.12 0.00 0.00; B -1.56 -2.71 0.00; B -3.13 0.00 0.00; B 0.00 0.00 -3.32; B 0.00 0.00 3.32"}}, "added, as an interstitial": {"solution energy, eV": {"r²SCAN": 7.96, "PBEsol": 7.95, "RPBE": 7.58, "optB86b-vdW": 7.76}, "agreement": "r²SCAN, PBEsol, RPBE and optB86b-vdW put it from 7.58 to 7.96 eV, a spread of 5% of r²SCAN's value.", "in r²SCAN": {"form": "The guest is on a site of B, 0.13 Å from its centre. Empty or shared site: B (1.7 Å from the guest). An atom of B (1.9 Å from the guest) lies off the sites, 1.57 Å from an atom of B. An atom of B (1.9 Å from the guest) lies off the sites, 1.57 Å from an atom of B.", "guest's nearest atoms' distances, Å": {"B": [1.93, 1.93, 1.94, 1.94]}, "guest's moment, μB": 0.0, "relaxation volume, Å³": 20.3, "atoms around the guest (x y z from it, Å)": "B 0.00 -1.77 -0.78; B 0.00 -1.77 0.78; B -1.63 1.04 0.00; B 1.63 1.04 0.00; Ta 0.00 1.96 1.71; Ta 0.00 1.96 -1.71; Ta 1.62 -0.74 1.90; Ta -1.62 -0.74 1.90; Ta -1.62 -0.74 -1.90; Ta 1.62 -0.74 -1.90; B 1.42 -2.50 0.00; B -1.42 -2.50 0.00; B -3.09 0.11 0.00; B 3.09 0.11 0.00; B -1.56 2.81 0.00; B 1.56 2.81 0.00; B 0.00 0.15 3.37; B 0.00 0.15 -3.37; B -3.02 -1.65 0.00; B 3.02 -1.65 0.00", "strain energy of the fixed cell, eV": 0.23}}}, "notes_on_the_results": {"doubts": ["In r²SCAN this ideal crystal would gain by forming vacancies at any chemical potentials, so a real one probably differs from it, and nothing is given for an equilibrium."]}, "run_times": ["r²SCAN relaxation of the perfect supercell, in our DFT code (192 atoms): 106 s on 16 vCPUs (AMD EPYC).", "r²SCAN single points at the full cutoff, on the fine mesh with a search for lower electronic states, and on the coarse mesh, in our DFT code, 3 runs (192 atoms): 779 to 1,823 s each on 16 vCPUs (AMD EPYC, Intel Xeon).", "single points in PBEsol, RPBE, optB86b-vdW, in our DFT code, 3 runs (192 atoms): 202 to 233 s each on 8 vCPUs (AMD EPYC, Intel Xeon).", "relaxations of a reference crystal or molecule in each functional, in our DFT code, 8 runs (1 to 36 atoms): 5 to 49 s each on 8 vCPUs (AMD EPYC).", "a search for single sites' forms with the learned potential PET-OMat-S 1.0, which only proposes structures, 2 runs (192 atoms): 67 to 116 s each on 4 vCPUs (Intel Xeon).", "r²SCAN relaxations of one site, in our DFT code, 2 runs (192 atoms): 979 to 986 s each on 8 vCPUs (Intel Xeon).", "a search for forms and paths with the learned potential PET-OMat-S 1.0, which only proposes structures (193 atoms): 4,438 s on 8 vCPUs (Intel Xeon).", "a stretch of the search for the lowest path, which is many r²SCAN relaxations and elastic bands, in our DFT code, 6 runs (193 atoms): 2,714 to 7,443 s each on 16 vCPUs (AMD EPYC, Intel Xeon).", "a stretch of the search for the lowest path, which is many r²SCAN relaxations and elastic bands, in our DFT code, 2 runs (193 atoms): 966 to 1,502 s each on one H100.", "a search for forms and paths with the learned potential PET-MAD-S 1.6, which only proposes structures (193 atoms): 4,471 s on 8 vCPUs (Intel Xeon).", "r²SCAN single points at the full cutoff, on the fine mesh with a search for lower electronic states, and on the coarse mesh, in our DFT code, 5 runs (193 atoms): 32 to 41 s each on one H100.", "single points in PBEsol, RPBE, optB86b-vdW, in our DFT code (193 atoms): 35 s on one H100.", "single points in HSE06, in our DFT code (193 atoms): 57 s on one H100."]}